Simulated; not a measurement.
{"series": "Paramagnetic pairs with F on a site of O in crystalline InGaZnO₄, with Ga and Zn ordered in rows, at the charge +1", "what_changes": "its partner (a small v is a vacancy)", "about": "These values are gathered from the members' own records, and the series may have further members that aren't given here. A pair of members is compared in the methods that have both. The methods disagree on it if two put it in opposite orders, each by more than any stated margin, and it's otherwise too close to tell if one is within that margin. Signs are counted likewise. A percentage is null where the mean size is within the margin. Agreement between methods doesn't show that they're right.", "quantities": [{"quantity": "the principal hyperfine coupling of ⁶⁹Ga, for the shell and along the axis where it's largest in HSE06, in MHz", "methods_and_checks": ["These are calculated by DFT in VASP, in HSE06, a dielectric-dependent PBE0, r²SCAN and PBEsol, all at HSE06's static structure, with no spin–orbit coupling. Even in the hybrids, a small isotropic part can be off by tens of per cent or more for that reason, as each record's tests on radicals show. Each cell has one k-point. For the same spin density a coupling goes as 1/S. Against measured couplings, HSE06's median error in size was 7% for nuclei other than transition-metal guests' own, which passed our check, and 39% for those, which missed it: d³ and d⁵ ions were too small, and the d⁷ and d⁸ ions of Co, Ni and Cu too large."], "members": [{"member": "F_i, S = 1/2", "note": "on site 1 of O's 4 kinds (2 Ga and 2 Zn at a mean 1.99 Å in the crystal)", "HSE06": -65.4, "DD-PBE0": -65.0, "r²SCAN": -60.5, "PBEsol": -47.7}, {"member": "Li_Zn, S = 1/2", "note": "on site 4 of O's 4 kinds (3 In and 1 Zn at a mean 2.12 Å in the crystal)", "HSE06": -84.9, "DD-PBE0": -84.2, "r²SCAN": -82.1, "PBEsol": -68.7}, {"member": "N_O, S = 1/2", "note": "on site 3 of O's 4 kinds (2 Ga and 2 Zn at a mean 2.03 Å in the crystal) and site 4 of O's 4 kinds (3 In and 1 Zn at a mean 2.12 Å in the crystal)", "HSE06": -126.0, "DD-PBE0": -126.0, "r²SCAN": -130.0, "PBEsol": -115.0}], "agreement": {"margin": 1.0, "all methods": {"on_each_member's_sign": {"agree": 3, "disagree": 0}, "on_each_pair's_order": {"agree": 3, "disagree": 0}}, "DD-PBE0 against HSE06": {"on_each_member's_sign": {"agree": 3, "disagree": 0}, "on_each_pair's_order": {"agree": 3, "disagree": 0}, "mean_difference": 0.367, "mean_absolute_difference_as_percent_of_the_mean_size": 0.4, "mean_absolute_difference_in_changes_between_members_as_percent_of_their_mean_size": 1.2}, "r²SCAN against HSE06": {"on_each_member's_sign": {"agree": 3, "disagree": 0}, "on_each_pair's_order": {"agree": 3, "disagree": 0}, "mean_difference": 1.23, "mean_absolute_difference_as_percent_of_the_mean_size": 4.2, "mean_absolute_difference_in_changes_between_members_as_percent_of_their_mean_size": 14.7}, "PBEsol against HSE06": {"on_each_member's_sign": {"agree": 3, "disagree": 0}, "on_each_pair's_order": {"agree": 3, "disagree": 0}, "mean_difference": 15.0, "mean_absolute_difference_as_percent_of_the_mean_size": 16.3, "mean_absolute_difference_in_changes_between_members_as_percent_of_their_mean_size": 11.1}}}, {"quantity": "the principal hyperfine coupling of ¹¹⁵In, for the shell and along the axis where it's largest in HSE06, in MHz", "methods_and_checks": ["These are calculated by DFT in VASP, in HSE06, a dielectric-dependent PBE0, r²SCAN and PBEsol, all at HSE06's static structure, with no spin–orbit coupling. Even in the hybrids, a small isotropic part can be off by tens of per cent or more for that reason, as each record's tests on radicals show. Each cell has one k-point. For the same spin density a coupling goes as 1/S. Against measured couplings, HSE06's median error in size was 7% for nuclei other than transition-metal guests' own, which passed our check, and 39% for those, which missed it: d³ and d⁵ ions were too small, and the d⁷ and d⁸ ions of Co, Ni and Cu too large."], "members": [{"member": "F_i, S = 1/2", "note": "on site 1 of O's 4 kinds (2 Ga and 2 Zn at a mean 1.99 Å in the crystal)", "HSE06": -9.22, "DD-PBE0": -9.07, "r²SCAN": -10.1, "PBEsol": -10.2}, {"member": "Li_Zn, S = 1/2", "note": "on site 4 of O's 4 kinds (3 In and 1 Zn at a mean 2.12 Å in the crystal)", "HSE06": -21.2, "DD-PBE0": -20.7, "r²SCAN": -21.2, "PBEsol": -23.4}, {"member": "N_O, S = 1/2", "note": "on site 3 of O's 4 kinds (2 Ga and 2 Zn at a mean 2.03 Å in the crystal) and site 4 of O's 4 kinds (3 In and 1 Zn at a mean 2.12 Å in the crystal)", "HSE06": -27.6, "DD-PBE0": -27.2, "r²SCAN": -26.7, "PBEsol": -21.6}], "agreement": {"margin": 1.0, "all methods": {"on_each_member's_sign": {"agree": 3, "disagree": 0}, "on_each_pair's_order": {"agree": 2, "disagree": 1}}, "DD-PBE0 against HSE06": {"on_each_member's_sign": {"agree": 3, "disagree": 0}, "on_each_pair's_order": {"agree": 3, "disagree": 0}, "mean_difference": 0.35, "mean_absolute_difference_as_percent_of_the_mean_size": 1.8, "mean_absolute_difference_in_changes_between_members_as_percent_of_their_mean_size": 1.9}, "r²SCAN against HSE06": {"on_each_member's_sign": {"agree": 3, "disagree": 0}, "on_each_pair's_order": {"agree": 3, "disagree": 0}, "mean_difference": 0.00667, "mean_absolute_difference_as_percent_of_the_mean_size": 3.1, "mean_absolute_difference_in_changes_between_members_as_percent_of_their_mean_size": 9.7}, "PBEsol against HSE06": {"on_each_member's_sign": {"agree": 3, "disagree": 0}, "on_each_pair's_order": {"agree": 2, "disagree": 1}, "mean_difference": 0.94, "mean_absolute_difference_as_percent_of_the_mean_size": 15.8, "mean_absolute_difference_in_changes_between_members_as_percent_of_their_mean_size": 44.6}}}, {"quantity": "the principal hyperfine coupling of ¹⁷O, for the shell and along the axis where it's largest in HSE06, in MHz", "methods_and_checks": ["These are calculated by DFT in VASP, in HSE06, a dielectric-dependent PBE0, r²SCAN and PBEsol, all at HSE06's static structure, with no spin–orbit coupling. Even in the hybrids, a small isotropic part can be off by tens of per cent or more for that reason, as each record's tests on radicals show. Each cell has one k-point. For the same spin density a coupling goes as 1/S. Against measured couplings, HSE06's median error in size was 7% for nuclei other than transition-metal guests' own, which passed our check, and 39% for those, which missed it: d³ and d⁵ ions were too small, and the d⁷ and d⁸ ions of Co, Ni and Cu too large."], "members": [{"member": "F_i, S = 1/2", "note": "on site 1 of O's 4 kinds (2 Ga and 2 Zn at a mean 1.99 Å in the crystal)", "HSE06": -219.0, "DD-PBE0": -218.0, "r²SCAN": -221.0, "PBEsol": -164.0}, {"member": "Li_Zn, S = 1/2", "note": "on site 4 of O's 4 kinds (3 In and 1 Zn at a mean 2.12 Å in the crystal)", "HSE06": -307.0, "DD-PBE0": -307.0, "r²SCAN": -318.0, "PBEsol": -175.0}, {"member": "N_O, S = 1/2", "note": "on site 3 of O's 4 kinds (2 Ga and 2 Zn at a mean 2.03 Å in the crystal) and site 4 of O's 4 kinds (3 In and 1 Zn at a mean 2.12 Å in the crystal)", "HSE06": -25.8, "DD-PBE0": -25.8, "r²SCAN": -27.3, "PBEsol": -25.5}], "agreement": {"margin": 1.0, "all methods": {"on_each_member's_sign": {"agree": 3, "disagree": 0}, "on_each_pair's_order": {"agree": 3, "disagree": 0}}, "DD-PBE0 against HSE06": {"on_each_member's_sign": {"agree": 3, "disagree": 0}, "on_each_pair's_order": {"agree": 3, "disagree": 0}, "mean_difference": 0.333, "mean_absolute_difference_as_percent_of_the_mean_size": 0.2, "mean_absolute_difference_in_changes_between_members_as_percent_of_their_mean_size": 0.4}, "r²SCAN against HSE06": {"on_each_member's_sign": {"agree": 3, "disagree": 0}, "on_each_pair's_order": {"agree": 3, "disagree": 0}, "mean_difference": -4.83, "mean_absolute_difference_as_percent_of_the_mean_size": 2.6, "mean_absolute_difference_in_changes_between_members_as_percent_of_their_mean_size": 3.4}, "PBEsol against HSE06": {"on_each_member's_sign": {"agree": 3, "disagree": 0}, "on_each_pair's_order": {"agree": 3, "disagree": 0}, "mean_difference": 62.4, "mean_absolute_difference_as_percent_of_the_mean_size": 33.9, "mean_absolute_difference_in_changes_between_members_as_percent_of_their_mean_size": 46.8}}}, {"quantity": "the principal hyperfine coupling of ⁶⁷Zn, for the shell and along the axis where it's largest in HSE06, in MHz", "methods_and_checks": ["These are calculated by DFT in VASP, in HSE06, a dielectric-dependent PBE0, r²SCAN and PBEsol, all at HSE06's static structure, with no spin–orbit coupling. Even in the hybrids, a small isotropic part can be off by tens of per cent or more for that reason, as each record's tests on radicals show. Each cell has one k-point. For the same spin density a coupling goes as 1/S. Against measured couplings, HSE06's median error in size was 7% for nuclei other than transition-metal guests' own, which passed our check, and 39% for those, which missed it: d³ and d⁵ ions were too small, and the d⁷ and d⁸ ions of Co, Ni and Cu too large."], "members": [{"member": "F_i, S = 1/2", "note": "on site 1 of O's 4 kinds (2 Ga and 2 Zn at a mean 1.99 Å in the crystal)", "HSE06": -26.4, "DD-PBE0": -26.4, "r²SCAN": -25.2, "PBEsol": -20.3}, {"member": "Li_Zn, S = 1/2", "note": "on site 4 of O's 4 kinds (3 In and 1 Zn at a mean 2.12 Å in the crystal)", "HSE06": -15.5, "DD-PBE0": -15.4, "r²SCAN": -18.6, "PBEsol": -18.5}, {"member": "N_O, S = 1/2", "note": "on site 3 of O's 4 kinds (2 Ga and 2 Zn at a mean 2.03 Å in the crystal) and site 4 of O's 4 kinds (3 In and 1 Zn at a mean 2.12 Å in the crystal)", "HSE06": -30.7, "DD-PBE0": -30.6, "r²SCAN": -34.1, "PBEsol": -30.2}], "agreement": {"margin": 1.0, "all methods": {"on_each_member's_sign": {"agree": 3, "disagree": 0}, "on_each_pair's_order": {"agree": 3, "disagree": 0}}, "DD-PBE0 against HSE06": {"on_each_member's_sign": {"agree": 3, "disagree": 0}, "on_each_pair's_order": {"agree": 3, "disagree": 0}, "mean_difference": 0.0667, "mean_absolute_difference_as_percent_of_the_mean_size": 0.3, "mean_absolute_difference_in_changes_between_members_as_percent_of_their_mean_size": 0.7}, "r²SCAN against HSE06": {"on_each_member's_sign": {"agree": 3, "disagree": 0}, "on_each_pair's_order": {"agree": 3, "disagree": 0}, "mean_difference": -1.77, "mean_absolute_difference_as_percent_of_the_mean_size": 10.6, "mean_absolute_difference_in_changes_between_members_as_percent_of_their_mean_size": 30.3}, "PBEsol against HSE06": {"on_each_member's_sign": {"agree": 3, "disagree": 0}, "on_each_pair's_order": {"agree": 3, "disagree": 0}, "mean_difference": 1.2, "mean_absolute_difference_as_percent_of_the_mean_size": 13.2, "mean_absolute_difference_in_changes_between_members_as_percent_of_their_mean_size": 59.9}}}]}